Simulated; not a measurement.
{"material": "P6₃/m Si₃N₄(10-10) on Fm-3m MgSe(100)", "family": "junctions of semiconductors and insulators", "design": {"substrate": "MgSe", "film": "Si3N4", "fit": 1}, "method": "One abrupt interface between two stoichiometric slabs in vacuum, at 0 K, with the film strained to the substrate. Indices are on the axes of each space group's standard setting. Each crystal was relaxed beforehand in r²SCAN+rVV10 in VASP. The learned potential PET-MAD ranked its faces and endings, and with D3 chose the arrangement, and but for magnetic metals and some other magnets set the film's thinning and inner displacements and each slab's far face, which DFT holds as they are. r²SCAN+rVV10 in our DFT code (PAW, 480 eV, dipole correction) relaxed up to 6 Å on each side of the interface, and the same atoms of each slab alone, for up to three pairs of endings. The values are those of the pair with the highest work of separation less the cost of its two cuts, which is the potential's less what the bare slabs gain in DFT. Band edges are those of the unstrained bulk crystals in HSE06, plus any spin–orbit shift from r²SCAN in VASP, lined up by the atoms' potentials in each slab's middle, and followed to the interface along any field there.", "check_against_measurements": {"summary": "The valence offsets were compared with published measurements on 103 pairs, whatever face was measured, and the conduction offsets on 40, many of them derived from measured gaps. They were 0.91 and 0.93 eV off (root mean square). Half of the valence offsets were within 0.38 eV, but 19 missed by over 1 eV, and the worst by 3.9 eV. Sorted afterwards, those with a face that is said to be made neutral by a partly filled plane, or with a warning of a field, did no better than predicting no change, and those with a gap of over 6 eV were about 1.2 eV off. The work and the dipole are unchecked. About a fifth of the library was added after this comparison: most of its magnets, ordered alloys and semimetals, every crystal of over 24 atoms, and those with Pr, Nd or a noble gas.", "properties": {"valence offset": {"bar": "missed, with a mean error in a change of 0.92 eV, against a bar of 0.35 and 1.76 for predicting no change", "least_change_taken_as_resolved": "0.95 eV"}, "conduction offset": {"bar": "missed, with a mean error in a change of 0.70 eV, against a bar of 0.35 and 1.42 for predicting no change", "least_change_taken_as_resolved": "0.95 eV"}}}, "known_limit": "Our DFT code often warns that a k-mesh, which is shifted off Γ, lacks the crystal's symmetry. For 107 bulk crystals with that warning, the HSE06 gaps were within 0.1 eV of VASP's. Its effect on the slabs is untested.", "warnings": ["Nothing tests how far the two crystals would react in time, or whether this interface could be grown. Other faces, endings or oxygen contents can give very different values."], "caution": "Some of these results are doubtful; see the notes after them.", "substrate": {"formula": "MgSe", "space_group": "Fm-3m", "lattice_lengths_A": [5.451, 5.451, 5.451], "face": "(100)", "cells_in_the_ending": 1, "outer_planes_before_relaxing": "MgSe, MgSe at 2.7 Å", "on_the_relaxed_bare_face": "each element's outermost atom lies at a depth of 0.0 Å for Se and 0.2 Å for Mg", "hse06_gap_eV": 2.54, "r2scan_rvv10_gap_without_spin_orbit_coupling_eV": 2.47, "spin_orbit_coupling_included": true, "bare_ionisation_energy_eV": 5.51, "bare_electron_affinity_eV": 2.97}, "film": {"formula": "Si3N4", "space_group": "P6_3/m", "lattice_lengths_A": [7.597, 7.597, 2.903], "face": "(10-10)", "cells_in_the_ending": 1, "outer_planes_before_relaxing": "Si, N₃ at 0.6 Å, Si at 1.1 Å, Si at 1.5 Å", "on_the_relaxed_bare_face": "each element's outermost atom lies at a depth of 0.0 Å for N and 0.2 Å for Si", "note": "The lattice lengths are the unstrained crystal's, and the bare levels the strained film's.", "hse06_gap_eV": 5.79, "r2scan_rvv10_gap_without_spin_orbit_coupling_eV": 4.97, "spin_orbit_coupling_included": false, "bare_ionisation_energy_eV": 6.93, "bare_electron_affinity_eV": 1.14}, "fit": "4 cells of Si₃N₄(10-10) on 6 of MgSe(100), with [1-210] along [011], in 89.1 Å² and 252 atoms; the film is strained by +1.5% and −0.4% in the plane and −0.5% along its normal", "values": {"valence_offset_eV": -0.8, "conduction_offset_eV": 2.45, "work_of_separation_J_per_m2": 1.63, "shortest_distance_across_A": 2.0, "interface_dipole_eV": 0.62, "alignment": "straddling (type I), with the lower conduction edge in MgSe and the higher valence edge in MgSe"}, "standard_errors": {}, "definitions": {"valence_offset_eV": "The film's valence edge less the substrate's.", "conduction_offset_eV": "The film's conduction edge less the substrate's.", "work_of_separation_J_per_m2": "The energy to part the interface into two relaxed slabs, with the film still strained.", "shortest_distance_across_A": "The shortest distance between an atom of the substrate and one of the film.", "interface_dipole_eV": "How far joining raises the film's levels against the substrate's, from where a common vacuum level puts them."}, "search": ["the learned potential PET-MAD, with D3's dispersion, relaxed 32 placings, and has a work of separation of 1.59 J/m² for this one", "MgSe ends, before relaxing and in one cell of its face, in MgSe, MgSe at 2.7 Å", "Si₃N₄ ends, before relaxing and in one cell of its face, in Si, N₃ at 0.6 Å, Si at 1.1 Å, Si at 1.5 Å"], "other_endings": [], "bonding": "shortest distance across 2.00 Å (N–Mg, the film's atom first); contacts within 1.17 times their covalent radii and 0.7 Å of both atoms' shortest: N–Mg 5.6 per nm² at 2.00–2.23 Å, Si–Se 3.4 per nm² at 2.32 Å", "structure": {"cell_A": [[7.709, 0.0, 0.0], [0.0, 11.563, 0.0], [0.0, 0.0, 50.4]], "symbols": "Mg Se Mg Se Mg Se Mg Se Mg Se Mg Se Mg Se Mg Se Mg Se Mg Se Mg Se Mg Se Mg Se Mg Se Mg Se Mg Se Mg Se Mg Se Mg Se Mg Se Mg Se Mg Se Mg Se Mg Se Mg Se Mg Se Mg Se Mg Se Mg Se Mg Se Mg Se Mg Se Mg Se Mg Se Mg Se Mg Se Mg Se Mg Se Mg Se Mg Se Mg Se Mg Se Si N N N Si Si N N Si Si N N N Si Si N N N Si Si N N Si Si N N N Si Si N N N Si Si N N Si Si N N N Si Si N N N Si Si N N Si Si N N N Si Si N N N Si Si N N Si Si N N N Si Si N N N Si Si N N Si Si N N N Si Si N N N Si Si N N Si Si N N N Si Si N N N Si Si N N Si Si N N N Si Si N N N Si Si N N Si Si N N N Si Si N N N Si Si N N Si Si N N N Si Si N N N Si Si N N Si Si N N N Si Si N N N Si Si N N Si Si N N N Si", "substrate_atoms": 84, "positions_from_the_learned_potential_A": [[0.01, 3.85, 6.86], [1.93, 1.92, 6.65], [1.93, 1.93, 9.39], [7.71, 3.85, 9.49], [0.0, 3.85, 12.18], [1.93, 1.93, 12.18], [1.93, 1.93, 14.91], [0.0, 3.85, 14.91], [0.0, 3.85, 17.63], [1.93, 1.93, 17.63], [1.84, 1.94, 20.41], [7.67, 3.85, 20.36], [0.84, 0.38, 24.64], [2.2, 1.97, 23.06], [0.01, 7.71, 6.86], [1.93, 5.77, 6.65], [1.93, 5.78, 9.39], [7.71, 7.71, 9.49], [0.0, 7.71, 12.18], [1.93, 5.78, 12.18], [1.93, 5.78, 14.91], [0.0, 7.71, 14.91], [0.0, 7.71, 17.63], [1.93, 5.78, 17.63], [1.8, 5.8, 20.42], [7.66, 7.73, 20.36], [0.98, 3.64, 24.69], [1.74, 5.81, 23.09], [0.01, 11.56, 6.86], [1.93, 9.63, 6.65], [1.93, 9.64, 9.39], [7.71, 11.56, 9.49], [0.0, 11.56, 12.18], [1.93, 9.64, 12.18], [1.93, 9.64, 14.91], [0.0, 11.56, 14.91], [0.0, 11.56, 17.63], [1.93, 9.64, 17.63], [1.84, 9.65, 20.43], [7.69, 0.02, 20.35], [0.55, 7.93, 24.27], [1.94, 9.74, 23.07], [3.86, 3.85, 6.86], [5.79, 1.92, 6.65], [5.78, 1.93, 9.39], [3.85, 3.85, 9.49], [3.85, 3.85, 12.18], [5.78, 1.93, 12.18], [5.78, 1.93, 14.91], [3.85, 3.85, 14.91], [3.85, 3.85, 17.63], [5.78, 1.93, 17.63], [5.87, 1.92, 20.22], [3.95, 3.87, 20.42], [3.93, 11.39, 22.95], [5.95, 1.24, 23.85], [3.86, 7.71, 6.86], [5.79, 5.77, 6.65], [5.78, 5.78, 9.39], [3.85, 7.71, 9.49], [3.85, 7.71, 12.18], [5.78, 5.78, 12.18], [5.78, 5.78, 14.91], [3.85, 7.71, 14.91], [3.85, 7.71, 17.63], [5.78, 5.78, 17.63], [5.86, 5.8, 20.24], [3.89, 7.7, 20.38], [3.68, 4.08, 22.97], [5.56, 5.69, 23.71], [3.86, 11.56, 6.86], [5.79, 9.63, 6.65], [5.78, 9.64, 9.39], [3.85, 11.56, 9.49], [3.85, 11.56, 12.18], [5.78, 9.64, 12.18], [5.78, 9.64, 14.91], [3.85, 11.56, 14.91], [3.85, 11.56, 17.63], [5.78, 9.64, 17.63], [5.86, 9.64, 20.24], [3.95, 0.0, 20.38], [3.66, 7.63, 22.96], [5.66, 9.23, 23.61], [4.97, 7.81, 43.54], [1.33, 9.27, 43.75], [4.15, 9.26, 43.57], [6.6, 7.82, 43.48], [7.56, 9.26, 43.07], [2.54, 9.26, 42.67], [2.77, 7.82, 41.71], [7.55, 9.26, 41.31], [7.59, 7.82, 40.36], [2.89, 7.82, 39.98], [3.74, 9.26, 39.54], [6.16, 7.82, 39.38], [1.28, 7.82, 39.33], [5.35, 9.26, 38.88], [1.08, 7.81, 37.6], [5.14, 9.26, 37.16], [0.26, 9.25, 37.1], [2.68, 7.81, 36.93], [3.54, 9.26, 36.49], [6.53, 9.26, 36.12], [6.55, 7.81, 35.17], [3.73, 9.26, 34.77], [3.75, 7.82, 33.82], [6.74, 7.82, 33.44], [7.59, 9.26, 33.0], [2.31, 7.82, 32.83], [5.14, 7.81, 32.78], [1.49, 9.26, 32.33], [4.93, 7.81, 31.06], [1.3, 9.26, 30.6], [4.11, 9.25, 30.55], [6.55, 7.82, 30.44], [7.39, 9.25, 29.97], [2.68, 9.26, 29.54], [2.7, 7.81, 28.58], [7.5, 9.24, 28.25], [7.56, 7.8, 27.29], [2.69, 7.83, 26.81], [3.59, 9.25, 26.32], [6.03, 7.77, 26.37], [1.12, 7.82, 26.21], [5.26, 9.26, 25.88], [4.97, 10.7, 43.54], [1.33, 0.59, 43.75], [4.15, 0.59, 43.57], [6.6, 10.71, 43.48], [7.56, 0.59, 43.07], [2.54, 0.59, 42.67], [2.77, 10.71, 41.71], [7.55, 0.59, 41.31], [7.59, 10.71, 40.36], [2.89, 10.71, 39.98], [3.74, 0.59, 39.54], [6.16, 10.71, 39.38], [1.28, 10.71, 39.33], [5.35, 0.59, 38.88], [1.08, 10.7, 37.6], [5.14, 0.59, 37.16], [0.26, 0.58, 37.1], [2.68, 10.7, 36.93], [3.54, 0.58, 36.49], [6.53, 0.59, 36.12], [6.55, 10.7, 35.17], [3.73, 0.59, 34.77], [3.75, 10.71, 33.82], [6.74, 10.71, 33.44], [7.59, 0.59, 33.0], [2.31, 10.71, 32.83], [5.14, 10.7, 32.78], [1.49, 0.59, 32.33], [4.93, 10.7, 31.06], [1.31, 0.59, 30.62], [4.11, 0.59, 30.54], [6.55, 10.7, 30.43], [7.4, 0.57, 30.0], [2.68, 0.57, 29.54], [2.72, 10.7, 28.58], [7.59, 0.56, 28.29], [7.56, 10.69, 27.31], [2.7, 10.68, 26.81], [3.54, 0.59, 26.26], [5.99, 10.73, 26.46], [1.13, 10.73, 26.23], [5.25, 0.64, 25.97], [4.97, 2.03, 43.54], [1.33, 3.49, 43.75], [4.15, 3.48, 43.57], [6.6, 2.03, 43.48], [7.56, 3.48, 43.07], [2.54, 3.48, 42.67], [2.77, 2.03, 41.71], [7.55, 3.48, 41.31], [7.59, 2.03, 40.36], [2.89, 2.03, 39.98], [3.74, 3.48, 39.54], [6.16, 2.04, 39.38], [1.28, 2.03, 39.33], [5.35, 3.48, 38.88], [1.08, 2.03, 37.6], [5.14, 3.48, 37.16], [0.26, 3.47, 37.1], [2.68, 2.03, 36.93], [3.54, 3.48, 36.49], [6.53, 3.48, 36.12], [6.55, 2.03, 35.17], [3.73, 3.48, 34.77], [3.75, 2.03, 33.82], [6.74, 2.04, 33.44], [7.59, 3.48, 33.0], [2.31, 2.04, 32.83], [5.14, 2.03, 32.78], [1.49, 3.48, 32.33], [4.93, 2.03, 31.06], [1.31, 3.48, 30.62], [4.12, 3.47, 30.52], [6.55, 2.02, 30.44], [7.4, 3.47, 30.02], [2.67, 3.47, 29.54], [2.67, 2.02, 28.56], [7.59, 3.47, 28.32], [7.58, 2.02, 27.39], [2.62, 1.99, 26.8], [3.5, 3.48, 26.34], [5.92, 2.03, 26.78], [1.04, 2.04, 26.14], [5.15, 3.47, 26.59], [4.97, 4.92, 43.54], [1.33, 6.38, 43.75], [4.15, 6.37, 43.57], [6.6, 4.92, 43.48], [7.56, 6.37, 43.07], [2.54, 6.37, 42.67], [2.77, 4.93, 41.71], [7.55, 6.37, 41.31], [7.59, 4.93, 40.36], [2.89, 4.92, 39.98], [3.74, 6.37, 39.54], [6.16, 4.93, 39.38], [1.28, 4.92, 39.33], [5.35, 6.37, 38.88], [1.08, 4.92, 37.6], [5.14, 6.37, 37.16], [0.26, 6.36, 37.1], [2.68, 4.92, 36.93], [3.54, 6.37, 36.49], [6.53, 6.37, 36.12], [6.55, 4.92, 35.17], [3.73, 6.37, 34.77], [3.75, 4.92, 33.82], [6.74, 4.93, 33.44], [7.59, 6.37, 33.0], [2.31, 4.93, 32.83], [5.14, 4.92, 32.78], [1.49, 6.37, 32.33], [4.93, 4.92, 31.06], [1.3, 6.37, 30.62], [4.12, 6.36, 30.54], [6.55, 4.92, 30.43], [7.4, 6.38, 30.0], [2.68, 6.38, 29.55], [2.7, 4.93, 28.59], [7.56, 6.39, 28.29], [7.59, 4.93, 27.39], [2.63, 4.98, 26.85], [3.56, 6.37, 26.33], [5.95, 4.91, 26.68], [1.08, 4.9, 26.24], [5.22, 6.3, 25.92]], "relaxed_positions_A": [[0.01, 3.85, 6.86], [1.93, 1.92, 6.65], [1.93, 1.93, 9.39], [7.71, 3.85, 9.49], [0.0, 3.85, 12.18], [1.93, 1.93, 12.18], [1.93, 1.93, 14.91], [0.0, 3.85, 14.91], [0.0, 3.85, 17.63], [1.93, 1.93, 17.63], [1.85, 1.93, 20.42], [7.67, 3.85, 20.37], [0.85, 0.38, 24.65], [2.21, 1.96, 23.07], [0.01, 7.71, 6.86], [1.93, 5.77, 6.65], [1.93, 5.78, 9.39], [7.71, 7.71, 9.49], [0.0, 7.71, 12.18], [1.93, 5.78, 12.18], [1.93, 5.78, 14.91], [0.0, 7.71, 14.91], [0.0, 7.71, 17.63], [1.93, 5.78, 17.63], [1.81, 5.79, 20.43], [7.66, 7.72, 20.36], [0.97, 3.64, 24.69], [1.77, 5.81, 23.11], [0.01, 11.56, 6.86], [1.93, 9.63, 6.65], [1.93, 9.64, 9.39], [7.71, 11.56, 9.49], [0.0, 11.56, 12.18], [1.93, 9.64, 12.18], [1.93, 9.64, 14.91], [0.0, 11.56, 14.91], [0.0, 11.56, 17.63], [1.93, 9.64, 17.63], [1.84, 9.65, 20.44], [7.69, 0.01, 20.35], [0.57, 7.91, 24.29], [1.96, 9.73, 23.08], [3.86, 3.85, 6.86], [5.79, 1.92, 6.65], [5.78, 1.93, 9.39], [3.85, 3.85, 9.49], [3.85, 3.85, 12.18], [5.78, 1.93, 12.18], [5.78, 1.93, 14.91], [3.85, 3.85, 14.91], [3.85, 3.85, 17.63], [5.78, 1.93, 17.63], [5.87, 1.92, 20.23], [3.96, 3.87, 20.42], [3.94, 11.4, 22.95], [5.94, 1.29, 23.87], [3.86, 7.71, 6.86], [5.79, 5.77, 6.65], [5.78, 5.78, 9.39], [3.85, 7.71, 9.49], [3.85, 7.71, 12.18], [5.78, 5.78, 12.18], [5.78, 5.78, 14.91], [3.85, 7.71, 14.91], [3.85, 7.71, 17.63], [5.78, 5.78, 17.63], [5.86, 5.8, 20.24], [3.9, 7.7, 20.38], [3.71, 4.07, 22.98], [5.58, 5.7, 23.71], [3.86, 11.56, 6.86], [5.79, 9.63, 6.65], [5.78, 9.64, 9.39], [3.85, 11.56, 9.49], [3.85, 11.56, 12.18], [5.78, 9.64, 12.18], [5.78, 9.64, 14.91], [3.85, 11.56, 14.91], [3.85, 11.56, 17.63], [5.78, 9.64, 17.63], [5.86, 9.64, 20.24], [3.95, 0.0, 20.38], [3.68, 7.63, 22.96], [5.65, 9.26, 23.61], [4.97, 7.81, 43.56], [1.32, 9.26, 43.77], [4.15, 9.26, 43.59], [6.6, 7.81, 43.5], [7.55, 9.26, 43.09], [2.54, 9.26, 42.69], [2.77, 7.81, 41.73], [7.54, 9.26, 41.33], [7.59, 7.81, 40.38], [2.89, 7.81, 40.0], [3.73, 9.26, 39.55], [6.15, 7.82, 39.4], [1.28, 7.81, 39.35], [5.34, 9.26, 38.9], [1.07, 7.81, 37.62], [5.13, 9.26, 37.18], [0.25, 9.25, 37.12], [2.68, 7.81, 36.95], [3.53, 9.26, 36.51], [6.52, 9.26, 36.14], [6.55, 7.81, 35.19], [3.72, 9.26, 34.79], [3.74, 7.81, 33.84], [6.73, 7.82, 33.46], [7.59, 9.26, 33.02], [2.31, 7.82, 32.85], [5.13, 7.81, 32.79], [1.49, 9.26, 32.35], [4.93, 7.81, 31.08], [1.29, 9.26, 30.62], [4.11, 9.25, 30.56], [6.54, 7.81, 30.45], [7.38, 9.25, 29.98], [2.68, 9.25, 29.56], [2.69, 7.81, 28.59], [7.5, 9.24, 28.26], [7.56, 7.8, 27.3], [2.69, 7.82, 26.83], [3.59, 9.25, 26.34], [6.02, 7.77, 26.37], [1.12, 7.81, 26.22], [5.25, 9.26, 25.89], [4.97, 10.7, 43.56], [1.32, 0.59, 43.77], [4.15, 0.59, 43.59], [6.6, 10.7, 43.5], [7.55, 0.59, 43.09], [2.54, 0.59, 42.69], [2.77, 10.71, 41.73], [7.54, 0.59, 41.33], [7.59, 10.7, 40.38], [2.89, 10.7, 40.0], [3.73, 0.59, 39.55], [6.15, 10.71, 39.4], [1.28, 10.7, 39.35], [5.34, 0.59, 38.9], [1.07, 10.7, 37.62], [5.13, 0.59, 37.18], [0.25, 0.58, 37.12], [2.68, 10.7, 36.95], [3.53, 0.58, 36.51], [6.52, 0.58, 36.14], [6.55, 10.7, 35.19], [3.72, 0.59, 34.79], [3.74, 10.7, 33.84], [6.73, 10.71, 33.46], [7.59, 0.59, 33.02], [2.31, 10.71, 32.85], [5.13, 10.7, 32.79], [1.49, 0.59, 32.35], [4.93, 10.7, 31.08], [1.3, 0.59, 30.63], [4.11, 0.58, 30.55], [6.54, 10.7, 30.45], [7.4, 0.57, 30.01], [2.67, 0.57, 29.55], [2.71, 10.7, 28.59], [7.58, 0.56, 28.31], [7.55, 10.69, 27.32], [2.7, 10.68, 26.83], [3.53, 0.58, 26.27], [5.99, 10.73, 26.46], [1.12, 10.73, 26.24], [5.24, 0.64, 25.98], [4.97, 2.03, 43.56], [1.32, 3.48, 43.77], [4.15, 3.48, 43.59], [6.6, 2.03, 43.5], [7.55, 3.48, 43.09], [2.54, 3.48, 42.69], [2.77, 2.03, 41.73], [7.54, 3.48, 41.33], [7.59, 2.03, 40.38], [2.89, 2.03, 40.0], [3.73, 3.48, 39.55], [6.15, 2.03, 39.4], [1.28, 2.03, 39.35], [5.34, 3.48, 38.9], [1.07, 2.03, 37.62], [5.13, 3.48, 37.18], [0.25, 3.47, 37.12], [2.68, 2.03, 36.95], [3.53, 3.47, 36.51], [6.52, 3.47, 36.14], [6.55, 2.03, 35.19], [3.72, 3.48, 34.79], [3.74, 2.03, 33.84], [6.73, 2.03, 33.46], [7.59, 3.48, 33.02], [2.31, 2.03, 32.85], [5.13, 2.03, 32.79], [1.49, 3.48, 32.35], [4.93, 2.03, 31.08], [1.3, 3.47, 30.64], [4.11, 3.47, 30.54], [6.55, 2.02, 30.46], [7.4, 3.47, 30.03], [2.66, 3.47, 29.55], [2.67, 2.02, 28.56], [7.59, 3.47, 28.33], [7.57, 2.02, 27.41], [2.61, 1.99, 26.81], [3.49, 3.48, 26.34], [5.91, 2.02, 26.8], [1.03, 2.03, 26.15], [5.14, 3.47, 26.59], [4.97, 4.92, 43.56], [1.32, 6.37, 43.77], [4.15, 6.37, 43.59], [6.6, 4.92, 43.5], [7.55, 6.37, 43.09], [2.54, 6.37, 42.69], [2.77, 4.92, 41.73], [7.54, 6.37, 41.33], [7.59, 4.92, 40.38], [2.89, 4.92, 40.0], [3.73, 6.37, 39.55], [6.15, 4.92, 39.4], [1.28, 4.92, 39.35], [5.34, 6.37, 38.9], [1.07, 4.92, 37.62], [5.13, 6.37, 37.18], [0.25, 6.36, 37.12], [2.68, 4.92, 36.95], [3.53, 6.36, 36.51], [6.52, 6.36, 36.14], [6.55, 4.92, 35.19], [3.72, 6.37, 34.79], [3.74, 4.92, 33.84], [6.73, 4.92, 33.46], [7.59, 6.37, 33.02], [2.31, 4.93, 32.85], [5.13, 4.92, 32.79], [1.49, 6.37, 32.35], [4.93, 4.92, 31.08], [1.3, 6.37, 30.63], [4.11, 6.36, 30.56], [6.55, 4.92, 30.45], [7.39, 6.37, 30.01], [2.68, 6.38, 29.56], [2.7, 4.93, 28.6], [7.55, 6.38, 28.3], [7.58, 4.93, 27.39], [2.63, 4.98, 26.85], [3.56, 6.37, 26.34], [5.95, 4.9, 26.68], [1.08, 4.89, 26.25], [5.22, 6.3, 25.92]], "largest_force_eV_per_A": 0.02}, "notes_on_the_results": {"warnings": ["Alone, the slab of Si₃N₄ has states deep in its gap, as a face that isn't fully reconstructed does. Its bare levels, the dipole and the work may therefore be far from a real surface's, and so may the line-up where the crystals hardly bond.", "The joined cell has rearranged, moving an atom of Mg in MgSe by 1.9 Å, and another search could end elsewhere.", "The crystals have begun to react or mix, and the values include that. These atoms have lost at least half of their shortest bonds to their own crystal, and are bonded to the other: 1 Mg of MgSe (from Se to N) and 1 Se of MgSe (from Mg to Si)."]}, "run_times": ["structure search with the learned potential PET-MAD and D3 (252 atoms): 916 s on 16 vCPUs (AMD EPYC).", "r²SCAN+rVV10 potentials and edges of a bulk crystal in our DFT code, 2 runs (2 to 14 atoms): 5 to 7 s each on 16 vCPUs (AMD EPYC).", "HSE06 band edges of a bulk crystal in our DFT code, 2 runs (2 to 14 atoms): 6 to 12 s each on 16 vCPUs (AMD EPYC).", "r²SCAN+rVV10 relaxation of a slab in our DFT code, 3 runs (84 to 252 atoms): 75 to 306 s each on 16 vCPUs (Intel Xeon).", "r²SCAN+rVV10 single point of a slab in our DFT code, 3 runs (84 to 252 atoms): 68 to 385 s each on 16 vCPUs (Intel Xeon)."]}